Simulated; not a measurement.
{"formula": "Sr2MgReN4", "space_group": "P2_1/m", "property": "orbital make-up of the electronic states", "method": {"name": "r²SCAN, with Löwdin's projections of the states", "program": "our DFT code", "known_error": "In our tests on 61 crystals, our DFT code and VASP agreed within 0.05 eV on a centre and 1 point on a share nine times in ten, but another choice of orbitals often changes a share by 10 to 60% of itself, and typically moves a centre by 0.1 eV, or by 0.3 for an early metal's d and 0.7 for a metal's p."}, "notes": ["Our DFT code projects the states on free atoms' orbitals, made orthogonal by Löwdin's method, and our own script averages over energy, so counts and shares are approximate.", "A shell's centre is the mean energy of the middle 80% of its filled states, over all its element's atoms, and its marks are the means around their 10% and 90% points. Its count includes its share of the bonds, so a formally empty shell has one too.", "What a shell has below the lowest energy that is counted, as in the 2s bands of N, O and F, is left out, so its count can be short.", "Energies are from the Fermi level, and states are counted down to −12 eV. A shell may have gaps between its marks, so its centre is a mean and needn't be a level. Weight in a distant band can pull a mark far out, and the centre too.", "Densities of states are of both spins, and are converged to about 5%, except beside narrow peaks and in dips. Those at the Fermi level are averaged over about 0.1 eV, so beside a steep edge they take in its tail.", "The rest of the states lies in shells that aren't named, such as most elements' outer s, or in no orbital, as between the atoms. Most metals' empty p shells aren't projected on, so their neighbours' counts and shares take in part of that weight.", "The empty d shell of Sr is projected on for the shares, and not for the counts.", "The d shell of Sr is wide enough to take in part of the neighbours' states, so its weight at the Fermi level can be too high.", "These states are calculated without spin–orbit coupling, which would split Re 5d.", "The remaining notes are on the crystal's structure and ground state.", "r²SCAN can give a metal moments that are too large, or that the real one lacks, and can choose the wrong order."], "caution": "The crystal's structure or ground state is in some doubt; see the notes after the results.", "values": {"filled_shells": {"Re 5d": {"electrons_per_atom": 4.5, "centre_eV": -6.55, "lower_mark_eV": -7.4, "upper_mark_eV": -3.1}, "N 2p": {"electrons_per_atom": 4.5, "centre_eV": -4.97, "lower_mark_eV": -7.0, "upper_mark_eV": -3.3}}, "states_at_the_fermi_level_per_eV_per_atom": 0.14, "mean_states_per_eV_per_atom_in_ranges_from_the_fermi_level": {"−1.5 to 0 eV": 0.083, "−0.3 to 0 eV": 0.21, "0 to 0.3 eV": 0.42, "0 to 1.5 eV": 0.48}, "shares_at_the_fermi_level_percent": {"Re 5d": 42, "N 2p": 32, "Sr 4d": 14, "the rest": 12}, "states_at_the_fermi_level_per_eV_per_atom_of_its_element": {"Sr 4d": 0.081, "Re 5d": 0.48, "N 2p": 0.09}}, "structure": {"cell": {"a": 6.227, "b": 5.959, "c": 6.824, "beta": 105.75}, "sites": [["Sr", "2e", 0.2237, 0.25, 0.4299], ["Sr", "2e", 0.2423, 0.25, 0.9361], ["Mg", "2e", 0.6949, 0.25, 0.3009], ["Re", "2e", 0.7172, 0.25, 0.8025], ["N", "2e", 0.8769, 0.25, 0.0779], ["N", "2e", 0.8851, 0.25, 0.6104], ["N", "4f", 0.4686, 0.5047, 0.2459]], "relaxed_in": "r²SCAN", "starting_structure": "a guess, made by putting other elements into another crystal's structure, and relaxing or resizing it with learned potentials"}, "ground_state": {"method": "r²SCAN", "program": "our DFT code", "energy_above_hull_meV_per_atom": 5, "magnetic_order": "antiferromagnetic"}, "notes_on_the_results": {"notes": ["Within 1.5 eV of the Fermi level the density of states, per eV and atom and averaged over about 0.1 eV, is highest (0.61) at +0.30 eV. Unaveraged, it is under 0.002, as in a gap or a very light band, from about −2.88 to −1.08 eV.", "The remaining notes are on the crystal's structure and ground state.", "The ground state's bands, in r²SCAN, touch or overlap only slightly, and that functional can close a real gap."]}, "run_times": {"this_property": ["Our DFT code, r²SCAN single point with density of states, 2 runs (32 atoms, 150 k-points, 810-point k-mesh for the density of states, spin-polarised): 10 min each on 16 vCPUs (Intel Xeon).", "Of these, the runs added for the analysis of the shells (methods run: r²SCAN) used 2.7 vCPU-hours.", "Of these, the runs added for the analysis of the Fermi level (methods run: r²SCAN) used 2.8 vCPU-hours.", "A calculation may also rest on runs that weren't added for it."]}}